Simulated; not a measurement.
{"property": "segregation of a dopant, solute or vacancy to a planar fault", "host": "CdTe", "host_structure": "zinc-blende", "fault": "intrinsic stacking fault on (1 1 1)", "guest": "Al on a site of Cd, at a charge of +1", "series": ["Guests on sites of Cd at the intrinsic stacking fault on (1 1 1) in zinc-blende CdTe"], "definition": "A segregation energy is that of the cell with the guest at a site, less that with it at the reference, 8.1 Å from the fault's middle. A negative one means that the fault binds the guest. The cell has a uniform background of opposite charge, and no free carriers. The record is for this charge alone, which needn't be the stable one. The fault is polar: in r²SCAN an electron's potential energy steps by +0.015 eV across it, as the height rises towards the cation face. So a positive guest lies 0.015 eV higher anywhere below the fault, until free carriers screen the step. Its energies are shifted to count from the crystal on the other side, with the repeated cell's own field taken out. Every method takes r²SCAN's step, so they agree more than they otherwise would.", "method": "r²SCAN, with plane waves and PAW, in a fixed periodic cell of 120 sites, in which the faults lie 19 Å apart and the guest 16.1 Å from its images. The learned potential PET-MAD, which knows no charge, relaxed 20 starts, with the guest or its neighbours pushed off each site. r²SCAN relaxed every atom, from each ideal site, shaken and without symmetry. The plane waves faded out smoothly about a cutoff of 390 eV, with Gaussian smearing of 0.01 eV, and energies are taken to zero width. The k-mesh was 2×2×1, shifted off Γ. The DFT code's search for lower electronic states ran on each final structure, and included magnetic ones. HSE06 and PBEsol repeated the main sites as single points on r²SCAN's structures, at 300 and 300 eV. The structures were scaled by 0.990 for PBEsol, which brings the pure host to that functional's own volume. There is no spin–orbit coupling, and no vibration or temperature. Neighbours are listed out to 3.46 Å, or to 1.22 times the nearest one's distance if that is more.", "known_errors": "No segregation energy has been checked against a measurement. Wider or longer cells moved ten guests' energies by 0.003 eV (3%) on average, and at most by 0.019. A search with about three times the starts, and harder shakes, changed one of 32 cases drawn at random by over 0.01 eV: an interstitial H, by 0.08. None of those guests had a lone pair.", "segregation_energy_on_the_site_nearest_the_fault's_middle_eV": {"r2SCAN": 0.012, "HSE06": 0.012, "PBEsol": 0.008}, "agreement": "A method is within 0.01 of zero, so the sign is unsure. They span 0.004, or 38% of their mean size.", "lowest_site_near_the_fault": {"height_ang": 4.27, "segregation_energy_eV": {"r2SCAN": 0.0, "HSE06": -0.001, "PBEsol": -0.001}}, "sites": [{"height_ang": 0.48, "segregation_energy_eV": {"r2SCAN": 0.012, "HSE06": 0.012, "PBEsol": 0.008}, "r2SCAN": {"without_the_guest": {"stacking": "hexagonal", "neighbours_ang": "4 Te at 2.842", "bader_charge_e": 0.63}, "neighbours_ang": "3 Te at 2.666, 1 Te at 2.672", "move_off_the_site_ang": 0.01, "bader_charge_e": 2.0, "gap_on_a_mesh_that_misses_the_band_edges_eV": 2.12}}, {"height_ang": -3.32, "segregation_energy_eV": {"r2SCAN": 0.023, "HSE06": 0.024, "PBEsol": 0.021}, "r2SCAN": {"without_the_guest": {"stacking": "hexagonal", "neighbours_ang": "4 Te at 2.842", "bader_charge_e": 0.62}, "neighbours_ang": "3 Te at 2.668, 1 Te at 2.672", "move_off_the_site_ang": 0.0, "bader_charge_e": 2.0, "gap_on_a_mesh_that_misses_the_band_edges_eV": 2.07}}, {"height_ang": 4.27, "segregation_energy_eV": {"r2SCAN": 0.0, "HSE06": -0.001, "PBEsol": -0.001}, "r2SCAN": {"without_the_guest": {"stacking": "cubic", "neighbours_ang": "4 Te at 2.840", "bader_charge_e": 0.62}, "neighbours_ang": "4 Te at 2.666", "move_off_the_site_ang": 0.01, "bader_charge_e": 2.0, "gap_on_a_mesh_that_misses_the_band_edges_eV": 2.1}}, {"height_ang": -7.11, "segregation_energy_eV": {"r2SCAN": 0.019}, "r2SCAN": {"without_the_guest": {"stacking": "cubic", "neighbours_ang": "4 Te at 2.839", "bader_charge_e": 0.62}, "neighbours_ang": "4 Te at 2.667", "move_off_the_site_ang": 0.01, "bader_charge_e": 2.0, "gap_on_a_mesh_that_misses_the_band_edges_eV": 2.04}}, {"height_ang": 8.05, "role": "the reference", "stands_at_eV": 0.0, "r2SCAN": {"without_the_guest": {"stacking": "cubic", "neighbours_ang": "4 Te at 2.839", "bader_charge_e": 0.62}, "neighbours_ang": "4 Te at 2.666", "move_off_the_site_ang": 0.0, "bader_charge_e": 2.0, "gap_on_a_mesh_that_misses_the_band_edges_eV": 2.04}}], "clean_fault_r2SCAN": {"energy_mJ_per_m2": 9.3, "expansion_along_the_normal_ang": 0.017, "volume_for_each_site_ang3": 35.28}, "perfect_crystal_r2SCAN": {"space_group": "F-43m (216)", "unstrained_cell_to_which_the_indices_refer": {"a_ang": 6.558, "b_ang": 6.558, "c_ang": 6.558, "alpha": 90.0, "beta": 90.0, "gamma": 90.0}, "bulk_modulus_at_fixed_shape_and_sites_GPa": 40, "unstrained_gap_eV": 1.17}, "structures_r2SCAN": {"about": "The atoms are those nearest the guest, in Å from it, with z along the fault's normal.", "cell_ang": [[13.911, -8.031, 0.0], [0.0, 16.063, 0.0], [0.0, 0.0, 18.946]], "at_a_height_of_0.48_ang": ["Al 0.000 0.000 0.000", "Te -2.177 -1.257 -0.887", "Te 0.001 2.514 -0.886", "Te 2.178 -1.257 -0.886", "Te 0.001 0.000 2.672", "Cd -4.623 0.044 0.032", "Cd -2.349 3.982 0.032", "Cd 4.624 0.044 0.032", "Cd -2.273 -4.027 0.032", "Cd 2.274 -4.026 0.032", "Cd 2.351 3.983 0.032", "Cd 2.289 -1.321 -3.798", "Cd -2.288 -1.321 -3.799", "Cd -2.335 -1.349 3.761", "Cd 0.000 2.642 -3.799", "Cd 0.000 2.697 3.761", "Cd 2.337 -1.349 3.762", "Te 0.001 0.000 -4.785"], "at_the_reference": ["Al 0.000 0.000 0.000", "Te 0.001 0.000 2.664", "Te 2.178 1.257 -0.887", "Te 0.001 -2.515 -0.888", "Te -2.177 1.257 -0.888", "Cd -2.337 -1.350 3.747", "Cd 2.278 1.315 -3.796", "Cd 0.001 -2.630 -3.797", "Cd 0.000 2.701 3.747", "Cd -2.277 1.315 -3.798", "Cd 2.340 -1.351 3.748", "Cd -2.343 -3.987 0.022", "Cd -4.624 -0.037 0.023", "Cd 2.281 4.024 0.022", "Cd -2.280 4.024 0.022", "Cd 4.627 -0.037 0.023", "Cd 2.346 -3.988 0.022"]}, "run_times": ["r²SCAN relaxation of the perfect crystal, in the DFT code (2 atoms): 9 s on 8 vCPUs (AMD EPYC).", "r²SCAN relaxation of a fault, with single points of it and of the perfect crystal, in the DFT code, 2 runs (10 to 28 atoms): 30 to 155 s each on 16 vCPUs (AMD EPYC).", "a search of a guest's sites and forms on the learned potential PET-MAD (120 atoms): 35 s on 16 vCPUs (Intel Xeon).", "r²SCAN runs of the wide cell without a guest, in the DFT code, 2 runs (120 atoms): 44 to 125 s each on 16 vCPUs (AMD EPYC, AMD EPYC 9755).", "r²SCAN relaxation and single point of a guest at one site, in the DFT code, 5 runs (120 atoms): 322 to 678 s each on 16 vCPUs (AMD EPYC, Intel Xeon).", "HSE06 single points on r²SCAN's structures, in the DFT code (120 atoms): 81 s on one H100.", "PBEsol search for the perfect crystal's volume, in the DFT code (2 atoms): 4 s on 8 vCPUs (AMD EPYC).", "PBEsol single points on r²SCAN's structures, in the DFT code, 4 runs (120 atoms): 117 to 180 s each on 16 vCPUs (AMD EPYC 9755, Intel Xeon 6975P-C)."]}